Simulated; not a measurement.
{"formula": "Ba3Cu2Al9", "space_group": "Immm", "property": "Bader charges", "method": {"name": "r²SCAN, with Bader's analysis of the density", "program": "our DFT code", "known_error": "In our tests on over 100 crystals, our DFT code's and VASP's mean charges of an element differed by 0.01 e in the median, and by about 0.3 e at most, in perchlorates, where our DFT code's match a calculation with all the electrons."}, "notes": ["Sites are numbered by element in the order of the structure's list, and are given only where an element's atoms differ by 0.05 e or more.", "A Bader charge is not an oxidation state: in a salt it's usually smaller, and in an alloy it also counts how the atoms share the space.", "Our own script averages the atoms' charges, and gives any maximum of the density on a bond between two like atoms of a non-metal or metalloid to those atoms.", "Electrons between the atoms, as in an electride, count as an atom's unless the density has a maximum there."], "caution": "The crystal's structure or ground state is in some doubt; see the notes after the results.", "structure": {"cell": {"a": 4.318, "b": 12.032, "c": 12.625}, "sites": [["Ba", "2a", 0, 0, 0], ["Ba", "4i", 0, 0, 0.2916], ["Cu", "4h", 0, 0.2131, 0.5], ["Al", "2d", 0.5, 0, 0.5], ["Al", "8l", 0, 0.303, 0.1061], ["Al", "8l", 0, 0.3052, 0.3193]], "relaxed_in": "r²SCAN", "starting_structure": "a guess, made by putting other elements into a known structure and scaling its cell"}, "values": {"mean_charges_e": {"Ba": 1.09, "Cu": -1.59, "Al": -0.01}, "charges_of_unlike_sites_e": {"Ba1": 1.18, "Ba2": 1.05, "Al1": -0.46, "Al2": 0.22, "Al3": -0.13}, "mean_basin_volumes_Å3": {"Ba": 28.7, "Cu": 24.2, "Al": 21.5}}, "ground_state": {"method": "r²SCAN", "program": "our DFT code", "energy_above_hull_meV_per_atom": 96, "magnetic_order": "none"}, "notes_on_the_results": {"notes": ["The remaining notes are on the crystal's structure and ground state.", "The crystal's relaxation moved far from the starting structure."]}, "run_times": {"this_property": ["Our DFT code, r²SCAN single point with Bader charges (14 atoms, 288 k-points): 14 s on 16 vCPUs (AMD EPYC)."]}}